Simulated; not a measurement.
{"formula": "Mg2Ir3PtSi4", "space_group": "P-4m2", "property": "Bader charges", "method": {"name": "r²SCAN, with Bader's analysis of the density", "program": "our DFT code", "known_error": "In our tests on over 100 crystals, our DFT code's and VASP's mean charges of an element differed by 0.01 e in the median, and by about 0.3 e at most, in perchlorates, where our DFT code's match a calculation with all the electrons."}, "notes": ["Sites are numbered by element in the order of the structure's list, and are given only where an element's atoms differ by 0.05 e or more.", "A Bader charge is not an oxidation state: in a salt it's usually smaller, and in an alloy it also counts how the atoms share the space.", "Our own script averages the atoms' charges, and gives any maximum of the density on a bond between two like atoms of a non-metal or metalloid to those atoms.", "Electrons between the atoms, as in an electride, count as an atom's unless the density has a maximum there.", "The values leave out spin–orbit coupling."], "values": {"mean_charges_e": {"Mg": 1.65, "Ir": -2.36, "Pt": -1.4, "Si": 1.3}, "charges_of_unlike_sites_e": {"Ir1": -1.48, "Ir2": -2.8, "Si1": 1.44, "Si2": 1.44, "Si3": 1.15}, "mean_basin_volumes_Å3": {"Mg": 6.2, "Pt": 21.8, "Ir": 27.1, "Si": 10.6}}, "structure": {"cell": {"a": 3.907, "c": 10.349}, "sites": [["Mg", "2g", 0, 0.5, 0.2537], ["Pt", "1a", 0, 0, 0], ["Ir", "1b", 0.5, 0.5, 0], ["Ir", "2g", 0, 0.5, 0.6367], ["Si", "1c", 0.5, 0.5, 0.5], ["Si", "1d", 0, 0, 0.5], ["Si", "2g", 0, 0.5, 0.8637]], "relaxed_in": "r²SCAN", "starting_structure": "a guess, made by putting other elements into a known structure and scaling its cell"}, "ground_state": {"method": "r²SCAN", "program": "our DFT code", "energy_above_hull_meV_per_atom": 67, "magnetic_order": "none"}, "run_times": {"this_property": ["Our DFT code, r²SCAN single point with Bader charges (10 atoms, 588 k-points): 55 s on 4 vCPUs (AMD EPYC)."]}}